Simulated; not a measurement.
{"formula": "Ra2HgSb2", "space_group": "Ibam", "property": "orbital make-up of the electronic states", "method": {"name": "r²SCAN+rVV10, with Löwdin's projections of the states", "program": "our DFT code", "known_error": "In our tests on 61 crystals, our DFT code and VASP agreed within 0.05 eV on a centre and 1 point on a share nine times in ten, but another choice of orbitals often changes a share by 10 to 60% of itself, and typically moves a centre by 0.1 eV, or by 0.3 for an early metal's d and 0.7 for a metal's p."}, "notes": ["Our DFT code projects the states on free atoms' orbitals, made orthogonal by Löwdin's method, and our own script averages over energy, so counts and shares are approximate.", "A shell's centre is the mean energy of the middle 80% of its filled states, over all its element's atoms, and its marks are the means around their 10% and 90% points. Its count includes its share of the bonds, so a formally empty shell has one too.", "Energies are from the valence-band top, and states are counted down to −17 eV. A shell may have gaps between its marks, so its centre is a mean and needn't be a level. Weight in a distant band can pull a mark far out, and the centre too.", "The shares of the highest filled and the lowest empty state are means over any states that are degenerate with them. Those within 0.3 eV can differ, since a flatter band nearby can outweigh that state.", "The rest of the states lies in shells that aren't named, such as most elements' outer s, or in no orbital, as between the atoms. Most metals' empty p shells aren't projected on, so their neighbours' counts and shares take in part of that weight.", "The empty d shell of Ra is projected on for the shares, and not for the counts.", "The d shell of Ra is wide enough to take in part of the neighbours' states, so its weight in the filled states can be too high.", "These states are calculated without spin–orbit coupling, which would split Hg 5d and Sb 5p, and could mix or swap the make-up of the band edges.", "The remaining notes are on the crystal's structure and ground state.", "Nearly all the compounds of Ra from which the hull is built are copies of like elements' compounds, so a missing competing phase is likelier than usual.", "The ground state's two gaps alone don't show whether spin–orbit coupling has inverted the bands.", "With spin–orbit coupling a gap in r²SCAN+rVV10 is usually too narrow, unless the bands are inverted, so it needn't be nearer the real one than the gap without."], "caution": "The crystal's structure or ground state is in some doubt; see the notes after the results.", "structure": {"cell": {"a": 7.471, "b": 14.706, "c": 7.326}, "sites": [["Ra", "8j", 0.2042, 0.3635, 0], ["Hg", "4a", 0, 0, 0.25], ["Sb", "8j", 0.2137, 0.1144, 0]], "relaxed_in": "r²SCAN+rVV10", "starting_structure": "a guess, made by putting other elements into another crystal's structure, with its cell estimated from like compounds, by learned potentials and a fit to DFT's volumes"}, "values": {"filled_shells": {"Hg 5d": {"electrons_per_atom": 9.9, "centre_eV": -7.32, "lower_mark_eV": -8.2, "upper_mark_eV": -6.9}, "Sb 5s": {"electrons_per_atom": 1.8, "centre_eV": -8.49, "lower_mark_eV": -9.6, "upper_mark_eV": -5.9}, "Sb 5p": {"electrons_per_atom": 4.7, "centre_eV": -1.41, "lower_mark_eV": -4.1, "upper_mark_eV": -0.5}}, "shares_within_0.3_eV_of_the_valence_band_top_percent": {"Sb 5p": 83, "Ra 6d": 10, "Hg 5d": 2, "the rest": 4}, "shares_within_0.3_eV_of_the_conduction_band_bottom_percent": {"Sb 5p": 39, "Ra 6d": 34, "Sb 5s": 1, "the rest": 26}, "shares_of_the_highest_filled_state_percent": {"Sb 5p": 91, "Hg 5d": 2, "Ra 6d": 1, "Sb 5s": 1, "the rest": 4}, "shares_of_the_lowest_empty_state_percent": {"Sb 5p": 42, "Ra 6d": 32, "the rest": 26}}, "ground_state": {"method": "r²SCAN+rVV10", "program": "our DFT code", "energy_above_hull_meV_per_atom": 0, "magnetic_order": "none"}, "notes_on_the_results": {"notes": ["The remaining notes are on the crystal's structure and ground state.", "In r²SCAN+rVV10, a gap as narrow as this crystal's is often half the real one, or less."]}, "run_times": {"this_property": ["Our DFT code, r²SCAN+rVV10 single point with density of states, 2 runs (10 atoms, 5×5×5 k-mesh, 9×9×9 k-mesh for the density of states): 43 to 72 s each on 16 vCPUs (Intel Xeon).", "Of these, the runs added for the analysis of the shells (methods run: r²SCAN+rVV10) used 11 vCPU-minutes.", "Of these, the runs added for the analysis of the band edges (methods run: r²SCAN+rVV10) used 19 vCPU-minutes.", "A calculation may also rest on runs that weren't added for it."]}}